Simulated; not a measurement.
{"series": "Adsorption of the β-diketones on Si(100)-(2×1), with one Cl on each dimer atom", "what_changes": "the end groups", "about": "These values are gathered from the members' own records, and the series may have further members that aren't given here. A pair of members is compared in the methods that have both. The methods disagree on it if two put it in opposite orders, each by more than any stated margin, and it's otherwise too close to tell if one is within that margin. Signs are counted likewise. A percentage is null where the mean size is within the margin. Agreement between methods doesn't show that they're right.", "quantities": [{"quantity": "adsorption energy, in eV", "methods_and_checks": ["Plane-wave PAW DFT, with one adsorbate in a periodic slab's cell. A learned potential proposed the poses, r²SCAN+rVV10 relaxed the best, and the other functionals took its lowest structure, which they relaxed again on metals and left as it was elsewhere, so another form may be lower in them. Each value is for the lowest structure found in which the adsorbate stays whole, counted from the clean slab and the free adsorbate, and is negative for binding. A member that reacted in every start, or in effect in its lowest structure, is missing. Reactions weren't searched for and no barrier was calculated, so a member with no remark on a lower product may be only metastable too. Members can also differ in their cell, as each one's coverage shows, and unlike surfaces in their slab's thickness and in how fully they're ended."], "members": [{"member": "Hacac", "note": "0.8 per nm²; no bond to the surface; its class is unchecked against measurements", "r²SCAN+rVV10": -0.39, "rev-vdW-DF2": -0.36, "RPBE-D3": -0.35, "HSE06-D3": -0.41, "ωB97M-V": -0.42}, {"member": "Htfac", "note": "0.8 per nm²; no bond to the surface; its class is unchecked against measurements", "r²SCAN+rVV10": -0.41, "rev-vdW-DF2": -0.36, "RPBE-D3": -0.33, "HSE06-D3": -0.39, "ωB97M-V": -0.43}, {"member": "Hhfac", "note": "0.8 per nm²; no bond to the surface; its class is unchecked against measurements", "r²SCAN+rVV10": -0.42, "rev-vdW-DF2": -0.35, "RPBE-D3": -0.29, "HSE06-D3": -0.36, "ωB97M-V": -0.44}, {"member": "Hthd", "note": "0.4 per nm²; no bond to the surface; its class is unchecked against measurements", "r²SCAN+rVV10": -0.54, "rev-vdW-DF2": -0.49, "RPBE-D3": -0.47, "HSE06-D3": -0.56, "ωB97M-V": -0.62}], "agreement": {"margin": 0.05, "all methods": {"on_each_member's_sign": {"agree": 4, "disagree": 0}, "on_each_pair's_order": {"agree": 3, "disagree": 0, "too_close_to_tell": 3}}, "rev-vdW-DF2 against r²SCAN+rVV10": {"on_each_member's_sign": {"agree": 4, "disagree": 0}, "on_each_pair's_order": {"agree": 3, "disagree": 0, "too_close_to_tell": 3}, "mean_difference": 0.05, "mean_absolute_difference_as_percent_of_the_mean_size": 11.4, "mean_absolute_difference_in_changes_between_members_as_percent_of_their_mean_size": 26.1}, "RPBE-D3 against r²SCAN+rVV10": {"on_each_member's_sign": {"agree": 4, "disagree": 0}, "on_each_pair's_order": {"agree": 3, "disagree": 0, "too_close_to_tell": 3}, "mean_difference": 0.08, "mean_absolute_difference_as_percent_of_the_mean_size": 18.2, "mean_absolute_difference_in_changes_between_members_as_percent_of_their_mean_size": 60.9}, "HSE06-D3 against r²SCAN+rVV10": {"on_each_member's_sign": {"agree": 4, "disagree": 0}, "on_each_pair's_order": {"agree": 3, "disagree": 0, "too_close_to_tell": 3}, "mean_difference": 0.01, "mean_absolute_difference_as_percent_of_the_mean_size": 6.8, "mean_absolute_difference_in_changes_between_members_as_percent_of_their_mean_size": 60.9}, "ωB97M-V against r²SCAN+rVV10": {"on_each_member's_sign": {"agree": 4, "disagree": 0}, "on_each_pair's_order": {"agree": 3, "disagree": 0, "too_close_to_tell": 3}, "mean_difference": -0.0375, "mean_absolute_difference_as_percent_of_the_mean_size": 8.5, "mean_absolute_difference_in_changes_between_members_as_percent_of_their_mean_size": 41.3}}}]}